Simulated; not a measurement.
{"material": "Pmn2₁ Cu₃PSe₄(010) on P-3m1 GeSb₄Te₇(0001)", "family": "junctions of semiconductors and insulators", "design": {"substrate": "GeSb4Te7", "film": "Cu3PSe4", "fit": 1}, "method": "Our DFT code. r²SCAN+rVV10 with PAW at 480 eV and a dipole correction, on two stoichiometric slabs that meet at one interface, in vacuum. A metal's slab is about 12 Å thick, and another's about 18 to 22 Å, or less in the densest crystals. The learned potential PET-MAD, with D3, thins the strained film, relaxes each slab's far face, and searches the placings of a few stored endings. It moves a magnetic metal, and some other magnets, only as a whole, and those thin as a usual metal does. For up to three pairs of endings, DFT then relaxes up to 6 Å on each side of the interface, with the rest of the film rigid, and the same atoms of each slab alone. The values are those of the pair with the highest work of separation less the cost of its two cuts, which is the potential's less what the bare slabs gain in DFT. Band edges are the unstrained bulk crystals' in HSE06, plus spin–orbit shifts from r²SCAN in VASP where an element is as heavy as Cu (in a magnet, only with Se, Br, Te or I). They are lined up by the atoms' potentials in each slab's middle, and followed to the interface along any field there. Where a metal's carriers enter r²SCAN's own bands, they are read just behind the relaxed atoms. The crystals were relaxed once beforehand in VASP's r²SCAN+rVV10, and PET-MAD ranked their faces.", "check_against_measurements": {"summary": "The valence offsets were compared with published measurements on 103 pairs, whatever face was measured, and the conduction offsets on 40, many of them derived from measured gaps. They were 0.91 and 0.93 eV off (root mean square). Half of the valence offsets were within 0.38 eV, but 19 missed by over 1 eV, and the worst by 3.9 eV. Sorted afterwards, those with a face that is said to be made neutral by a partly filled plane, or with a warning of a field, did no better than predicting no change, and those with a gap of over 6 eV were about 1.2 eV off. The work and the dipole are unchecked. About a fifth of the library was added after this comparison: most of its magnets, ordered alloys and semimetals, every crystal of over 24 atoms, and those with Pr, Nd or a noble gas.", "properties": {"valence offset": {"bar": "missed, with a mean error in a change of 0.92 eV, against a bar of 0.35 and 1.76 for predicting no change", "least_change_taken_as_resolved": "0.95 eV"}, "conduction offset": {"bar": "missed, with a mean error in a change of 0.70 eV, against a bar of 0.35 and 1.42 for predicting no change", "least_change_taken_as_resolved": "0.95 eV"}}}, "no_result": "The band edges of bulk GeSb₄Te₇ couldn't be calculated, so no DFT was run on the interface. The electrons did not reach self-consistency.", "run_times": ["r²SCAN+rVV10 potentials and edges of a bulk crystal in our DFT code, 2 runs (12 to 16 atoms): 9 to 17 s each on 16 vCPUs (AMD EPYC).", "HSE06 band edges of a bulk crystal in our DFT code, 2 runs (12 to 16 atoms): 11 to 36 s each on 16 vCPUs (AMD EPYC).", "structure search with the learned potential PET-MAD and D3 (200 atoms): 338 s on 16 vCPUs (AMD EPYC)."]}